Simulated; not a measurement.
{"formula": "Mg3TaRh4", "space_group": "R-3m", "property": "orbital make-up of the electronic states", "method": {"name": "r²SCAN, with Löwdin's projections of the states", "program": "our DFT code", "known_error": "In our tests on 61 crystals, our DFT code and VASP agreed within 0.05 eV on a centre and 1 point on a share nine times in ten, but another choice of orbitals often changes a share by 10 to 60% of itself, and typically moves a centre by 0.1 eV, or by 0.3 for an early metal's d and 0.7 for a metal's p."}, "notes": ["Our DFT code projects the states on free atoms' orbitals, made orthogonal by Löwdin's method, and our own script averages over energy, so counts and shares are approximate.", "A shell's centre is the mean energy of the middle 80% of its filled states, over all its element's atoms, and its marks are the means around their 10% and 90% points. Its count includes its share of the bonds, so a formally empty shell has one too.", "Energies are from the Fermi level, and states are counted down to −12 eV, or −17 for Ta 5d. A shell may have gaps between its marks, so its centre is a mean and needn't be a level. Weight in a distant band can pull a mark far out, and the centre too.", "Densities of states are of both spins, and are converged to about 5%, except beside narrow peaks and in dips. Those at the Fermi level are averaged over about 0.1 eV, so beside a steep edge they take in its tail.", "These states are calculated without spin–orbit coupling, which would split Ta 5d."], "caution": "Some of these results are doubtful; see the notes after them.", "structure": {"cell": {"a": 4.407, "c": 21.385}, "sites": [["Mg", "3a", 0, 0, 0], ["Mg", "6c", 0, 0, 0.2534], ["Ta", "3b", 0, 0, 0.5], ["Rh", "6c", 0, 0, 0.1277], ["Rh", "6c", 0, 0, 0.3789]], "relaxed_in": "r²SCAN", "starting_structure": "a guess, made by putting other elements into another crystal's structure, and relaxing or resizing it with learned potentials"}, "values": {"filled_shells": {"Ta 5d": {"electrons_per_atom": 3.7, "centre_eV": -3.44, "lower_mark_eV": -4.9, "upper_mark_eV": -1.2}, "Rh 4d": {"electrons_per_atom": 8.6, "centre_eV": -2.59, "lower_mark_eV": -4.3, "upper_mark_eV": -1.2}}, "states_at_the_fermi_level_per_eV_per_atom": 0.26, "mean_states_per_eV_per_atom_in_ranges_from_the_fermi_level": {"−1.5 to 0 eV": 0.67, "−0.3 to 0 eV": 0.35, "0 to 0.3 eV": 0.24, "0 to 1.5 eV": 0.4}, "shares_at_the_fermi_level_percent": {"Rh 4d": 40, "Ta 5d": 18, "the rest": 42}, "states_at_the_fermi_level_per_eV_per_atom_of_its_element": {"Ta 5d": 0.37, "Rh 4d": 0.21}}, "ground_state": {"method": "r²SCAN", "program": "our DFT code", "energy_above_hull_meV_per_atom": 0, "magnetic_order": "none"}, "notes_on_the_results": {"notes": ["Within 1.5 eV of the Fermi level the density of states, per eV and atom and averaged over about 0.1 eV, is highest (1.65) at the lower end of that range. Within 1.5 eV of the Fermi level it is lowest (0.16) at +0.45 eV.", "The rest of the states lies in shells that aren't named, such as most elements' outer s, or in no orbital, as between the atoms. At the Fermi level it is so large that the named shells are a poor description. Most metals' empty p shells aren't projected on, so their neighbours' counts and shares take in part of that weight.", "The remaining notes are on the crystal's structure and ground state.", "Learned potentials relaxed some other structures of this formula and put them higher, and DFT didn't calculate them, so one may still be lower."]}, "run_times": {"this_property": ["Our DFT code, r²SCAN single point with density of states (8 atoms, 10×10×10 k-mesh, 18×18×18 k-mesh for the density of states): 42 s on 16 vCPUs (Intel Xeon)."]}}